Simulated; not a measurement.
{"property": "ideal shear strength", "host": "LiTaO3", "host_structure": "LiNbO3-type", "load": "shear on (0 1 -1 2) along [0 1 -1 -1]", "series": ["Ideal strengths of LiNbO3-type LiTaO3", "The ideal strength of LiNbO3-type crystals in shear on (0 1 -1 2) along [0 1 -1 -1]"], "definition": "The crystal's (0 1 -1 2) planes, whose normal is z, are sheared evenly towards [0 1 -1 -1], which is x, with its atoms and the other five stresses relaxed. The ideal strength is the first peak of the true stress against the engineering strain, along a path that keeps the cell's periodicity and the symmetry that the load leaves. It is an upper bound for a crystal with no defects, and real ones usually fail far below it.", "method": "r²SCAN, PBEsol and RPBE each relaxed the crystal and followed its own path, in VASP 6.6.1 (a patched build), in a cell of 10 atoms with 200 k-points and Gaussian smearing of 0.07 eV. All values are from plane waves to 600 eV and the PAW datasets Li_sv_GW, Ta_sv_GW and O_GW_new. Stresses were corrected for the basis's Pulay stress. An optimiser of ours relaxed whatever the load's symmetry leaves free, until what was left should change the stress by about 1% or 0.02 GPa, though a point, even the peak, can be some 6% high where the crystal is about to give way. The highest point was then nudged, within that symmetry, and relaxed again more tightly. A fall of under 2% or 0.03 GPa isn't counted as a peak. The peak is the highest calculated point, so its strain can be off by half a step, and its stress can be about 2% low. HSE06 is a single point at r²SCAN's peak, on 27 k-points. Its stress is the slope of its energy along that path, with r²SCAN's change to the finer mesh added, so it only estimates its own peak. The runs had no spin. r²SCAN's path was tested near its highest stress, and further back if it was unstable there. The test took the phonons by finite displacements (Phonopy), at the 2 wavevectors of a supercell of 20 atoms with 32 k-points, and long waves in every direction from the elastic constants under that stress. It misses instabilities at other wavevectors, and any that has healed by that strain. Wavevectors are in the conventional cell's reciprocal vectors. Gaps are those on the k-mesh. There is no spin–orbit coupling, zero-point motion or temperature.", "known_errors": "On the cases calculated so far, the main method missed its check against published measurements, most of them taken from abstracts or at second hand: a crystal's lowest limit in shear differed from the stress at an indenter's first pop-in by 38% (1.9 GPa) at the median of 22 crystals, and was the higher in 12, and the order was right in 83% of the pairs whose measurements differ by over 30%. In a sample of cases, a finer k-mesh with less smearing moved most peaks by under 1%, but several metals' by up to 7%. Where a curve pauses, the mesh can also decide whether that pause counts as the first peak, and so change the value severalfold. Single points in a second code, our DFT code, on the same structures gave most peak stresses within 2%, and all over 1 GPa within 6%. Where PBEsol's peak was estimated in the same way as HSE06's, as a test, it missed that functional's own by 1% at the median, but by over 10% in a few cases.", "peak_stress_GPa": {"r2SCAN": 10.9, "PBEsol": 9.87, "RPBE": 6.49, "HSE06": 10.6}, "agreement": "The methods span 4.41 GPa, or 47% of their mean size.", "strain_at_the_peak_percent": {"r2SCAN": 14.9, "PBEsol": 14.9, "RPBE": 9.6}, "how_the_path_ends": {"r2SCAN": "The stress passes through a smooth peak.", "PBEsol": "The stress falls steeply or the crystal gives way between the peak and a strain of 15.3%.", "RPBE": "The stress falls steeply or the crystal gives way between the peak and a strain of 10.1%."}, "earlier_instability": "In r²SCAN no tested phonon or long wave is clearly unstable at a strain of 14.0%, where the stress is 97% of its highest.", "peak_stress_over_modulus_under_this_load_r2SCAN": 0.125, "unstrained_crystal": {"space_group": "R3c (161)", "conventional_cell_to_which_the_indices_refer": {"r2SCAN": {"a_ang": 5.136, "c_ang": 13.798, "gamma": 120.0}, "PBEsol": {"a_ang": 5.143, "c_ang": 13.776, "gamma": 120.0}, "RPBE": {"a_ang": 5.247, "c_ang": 14.043, "gamma": 120.0}}, "modulus_under_this_load_from_the_elastic_constants_r2SCAN_GPa": 87, "the_same_from_a_parabola_through_the_path's_first_three_points_r2SCAN_GPa": 87, "structure_r2SCAN": {"cell_ang": [[-3.062, -2.568, 3.738], [-3.062, 2.568, 3.738], [-5.472, 0.0, 0.0]], "atoms_ang": ["Li -3.240 0.000 2.089", "Li -9.038 0.000 5.827", "Ta 0.048 0.000 -0.031", "Ta -5.750 0.000 3.707", "O -5.400 0.642 1.773", "O -4.535 -1.565 3.116", "O -3.932 0.922 4.051", "O -6.668 1.646 4.051", "O -5.726 -0.642 5.511", "O -7.271 -1.003 3.116"]}}, "path_r2SCAN": {"columns": ["strain_percent", "stress_GPa", "energy_meV_per_atom", "volume_change_percent", "strain_along_z_percent", "the_Li–O_bond_that_stretches_most_ang", "gap_eV"], "rows": ["0.0 | 0.0 | 0.0 | 0.0 | 0.0 | 2.034 | 4.34", "1.4 | 1.2 | 0.5 | 0.2 | 0.1 | 2.051 | 4.33", "3.5 | 2.97 | 3.3 | 0.3 | 0.1 | 2.076 | 4.32", "7.0 | 5.76 | 13.2 | 0.7 | 0.3 | 2.119 | 4.27", "10.5 | 8.32 | 29.4 | 1.2 | 0.5 | 2.163 | 4.17", "12.2 | 9.55 | 39.7 | 1.4 | 0.6 | 2.19 | 4.1", "14.0 | 10.6 | 51.2 | 1.6 | 0.7 | 2.214 | 3.99", "14.9 | 10.9 | 57.3 | 1.8 | 0.7 | 2.231 | 3.93", "15.8 | 10.8 | 63.6 | 2.1 | 0.8 | 2.248 | 3.79"]}, "tests_of_stability_r2SCAN": {"columns": ["strain_percent", "lowest_phonon", "stiffness_of_the_softest_long_wave_GPa"], "rows": ["14.0 | 3.15 THz at Γ | 51.5"]}, "path_PBEsol_strain_percent_and_stress_GPa": "0.0 0.0; 1.4 1.12; 3.5 2.77; 7.0 5.4; 10.5 7.81; 12.2 8.91; 14.0 9.79; 14.9 9.87", "path_RPBE_strain_percent_and_stress_GPa": "0.0 0.0; 1.4 1.05; 3.5 2.58; 5.2 3.81; 6.1 4.41; 7.0 5.0; 8.8 6.08; 9.6 6.49", "at_the_highest_stress_r2SCAN": {"space_group": "Cc (9)", "stresses_xx_yy_zz_yz_xz_xy_GPa_tension_positive": [0.0, -0.01, -0.01, 0.0, 10.9, 0.0], "bonds_in_the_cell_with_their_lengths_unstrained_and_here_ang": ["2 Li–O: 2.03 to 2.23", "2 Li–O: 2.28 to 2.49", "2 Li–O: 2.28 to 2.42", "2 Li–O: 2.03 to 2.13", "2 Ta–O: 1.92 to 1.95", "2 Li–O: 2.03 to 2.04", "2 Ta–O: 2.07 to 2.08", "4 Ta–O: 1.92 to 1.92", "2 Ta–O: 2.07 to 2.04", "2 Ta–O: 2.07 to 2.01", "2 Li–O: 2.28 to 2.15"], "structure": {"cell_ang": [[-2.514, -2.589, 3.765], [-2.514, 2.589, 3.765], [-5.486, 0.0, 0.0]], "atoms_ang": ["Li -2.842 -0.055 2.024", "Li -8.099 0.055 5.789", "Ta 0.046 0.020 0.001", "Ta -5.211 -0.020 3.766", "O -5.214 0.654 1.795", "O -3.974 -1.491 3.162", "O -3.482 1.013 4.097", "O -6.225 1.576 4.097", "O -4.985 -0.654 5.560", "O -6.717 -1.098 3.162"]}}, "gaps_there_on_HSE06's_mesh_eV": {"HSE06": 4.94, "r2SCAN": 3.93}, "run_times": ["r²SCAN relaxation of the crystal, in VASP (10 atoms): 512 s on 32 vCPUs (AMD EPYC).", "r²SCAN relaxations along the path, in VASP, 3 runs (10 atoms): 756 to 1,557 s each on 32 vCPUs (AMD EPYC).", "HSE06 single point at the peak, in VASP (10 atoms): 684 s on 32 vCPUs (AMD EPYC).", "r²SCAN single point at the peak, in VASP (10 atoms): 36 s on 32 vCPUs (AMD EPYC).", "r²SCAN phonons and stiffness of the unstrained crystal, in VASP (20 atoms): 1,441 s on 32 vCPUs (AMD EPYC).", "r²SCAN phonons and stiffness of the strained crystal, in VASP (20 atoms): 3,524 s on 32 vCPUs (Intel Xeon).", "PBEsol relaxation of the crystal, in VASP (10 atoms): 180 s on 32 vCPUs (AMD EPYC).", "PBEsol relaxations along the path, in VASP, 2 runs (10 atoms): 1,224 to 1,377 s each on 32 vCPUs (AMD EPYC).", "RPBE relaxation of the crystal, in VASP (10 atoms): 203 s on 32 vCPUs (AMD EPYC).", "RPBE relaxations along the path, in VASP, 2 runs (10 atoms): 1,226 to 1,387 s each on 32 vCPUs (AMD EPYC, Intel Xeon)."]}